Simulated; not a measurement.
{"formula": "Ti2Pd9Ge", "space_group": "P4/mmm", "property": "Bader charges", "method": {"name": "r²SCAN, with Bader's analysis of the density", "program": "our DFT code", "known_error": "In our tests on over 100 crystals, our DFT code's and VASP's mean charges of an element differed by 0.01 e in the median, and by about 0.3 e at most, in perchlorates, where our DFT code's match a calculation with all the electrons."}, "notes": ["Sites are numbered by element in the order of the structure's list, and are given only where an element's atoms differ by 0.05 e or more.", "A Bader charge is not an oxidation state: in a salt it's usually smaller, and in an alloy it also counts how the atoms share the space.", "Our own script averages the atoms' charges, and gives any maximum of the density on a bond between two like atoms of a non-metal or metalloid to those atoms.", "Electrons between the atoms, as in an electride, count as an atom's unless the density has a maximum there."], "structure": {"cell": {"a": 3.893, "c": 11.689}, "sites": [["Ti", "2g", 0, 0, 0.3329], ["Pd", "1c", 0.5, 0.5, 0], ["Pd", "2e", 0, 0.5, 0.5], ["Pd", "2h", 0.5, 0.5, 0.334], ["Pd", "4i", 0, 0.5, 0.1695], ["Ge", "1a", 0, 0, 0]], "relaxed_in": "r²SCAN", "starting_structure": "a guess, made by putting other elements into a known structure and scaling its cell"}, "values": {"mean_charges_e": {"Ti": 1.59, "Pd": -0.4, "Ge": 0.44}, "charges_of_unlike_sites_e": {"Pd1": -0.19, "Pd2": -0.53, "Pd3": -0.5, "Pd4": -0.34}, "mean_basin_volumes_Å3": {"Ti": 9.5, "Pd": 16.0, "Ge": 13.9}}, "ground_state": {"method": "r²SCAN", "program": "our DFT code", "energy_above_hull_meV_per_atom": 26, "magnetic_order": "none"}, "run_times": {"this_property": ["Our DFT code, r²SCAN single point with Bader charges (12 atoms, 486 k-points): 46 s on 4 vCPUs (Intel Xeon)."]}}